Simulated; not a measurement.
{"formula": "AcOAt", "space_group": "P4/nmm", "property": "orbital make-up of the electronic states", "method": {"name": "r²SCAN+rVV10, with Löwdin's projections of the states", "program": "our DFT code", "known_error": "In our tests on 61 crystals, our DFT code and VASP agreed within 0.05 eV on a centre and 1 point on a share nine times in ten, but another choice of orbitals often changes a share by 10 to 60% of itself, and typically moves a centre by 0.1 eV, or by 0.3 for an early metal's d and 0.7 for a metal's p."}, "notes": ["Our DFT code projects the states on free atoms' orbitals, made orthogonal by Löwdin's method, and our own script averages over energy, so counts and shares are approximate.", "A shell's centre is the mean energy of the middle 80% of its filled states, over all its element's atoms, and its marks are the means around their 10% and 90% points. Its count includes its share of the bonds, so a formally empty shell has one too.", "What a shell has below the lowest energy that is counted, as in the 2s bands of N, O and F, is left out, so its count can be short.", "Energies are from the valence-band top, and states are counted down to −12 eV. A shell may have gaps between its marks, so its centre is a mean and needn't be a level. Weight in a distant band can pull a mark far out, and the centre too.", "The shares of the highest filled and the lowest empty state are means over any states that are degenerate with them. Those within 0.3 eV can differ, since a flatter band nearby can outweigh that state.", "The d shell of Ac is wide enough to take in part of the neighbours' states, so its weight in the filled states can be too high.", "The f shell of Ac is empty in the free atom, so its count is mixed in from other states, and its weight in the filled states depends much on the projection.", "r²SCAN puts the empty f levels of Ac too low, so their share of the lowest empty states can be too high.", "These states are calculated without spin–orbit coupling, which would split At 6p.", "The remaining notes are on the crystal's structure and ground state.", "Nearly all the compounds of At from which the hull is built are copies of like elements' compounds, so a missing competing phase is likelier than usual.", "Spin–orbit coupling, left out unless a result names it, is strong in At. In our r²SCAN tests it raised four astatides' formation energies by 0.2 eV per At atom, lowered KAtF₄'s by as much, and narrowed the astatides' gaps by up to 0.9 eV.", "The gap in r²SCAN+rVV10 is typically 20 to 30% too narrow, by our tests.", "With spin–orbit coupling a gap in r²SCAN+rVV10 is usually too narrow, so it needn't be nearer the real one than the gap without."], "caution": "Some of these results are doubtful; see the notes after them.", "values": {"filled_shells": {"Ac 6d": {"electrons_per_atom": 1.2, "centre_eV": -2.36, "lower_mark_eV": -3.1, "upper_mark_eV": -1.1}, "Ac 5f": {"electrons_per_atom": 0.4, "centre_eV": -1.76, "lower_mark_eV": -3.0, "upper_mark_eV": -0.6}, "O 2p": {"electrons_per_atom": 4.6, "centre_eV": -2.24, "lower_mark_eV": -3.1, "upper_mark_eV": -1.2}, "At 6p": {"electrons_per_atom": 5.2, "centre_eV": -1.21, "lower_mark_eV": -2.5, "upper_mark_eV": -0.4}}, "shares_within_0.3_eV_of_the_valence_band_top_percent": {"At 6p": 83, "O 2p": 9, "Ac 6d": 3, "Ac 5f": 3, "the rest": 2}, "shares_within_0.3_eV_of_the_conduction_band_bottom_percent": {"Ac 6d": 39, "Ac 5f": 5, "O 2p": 4, "At 6p": 1, "the rest": 51}, "shares_of_the_highest_filled_state_percent": {"At 6p": 84, "O 2p": 11, "Ac 6d": 2, "Ac 5f": 1, "the rest": 2}, "shares_of_the_lowest_empty_state_percent": {"Ac 6d": 12, "At 6p": 2, "Ac 5f": 2, "the rest": 84}}, "structure": {"origin_choice": 2, "cell": {"a": 4.321, "c": 9.51}, "sites": [["Ac", "2c", 0.25, 0.25, 0.1292], ["O", "2a", 0.75, 0.25, 0], ["At", "2c", 0.25, 0.25, 0.6602]], "relaxed_in": "r²SCAN+rVV10", "starting_structure": "a guess, made by putting other elements into another crystal's structure, with its cell estimated from like compounds, by learned potentials and a fit to DFT's volumes"}, "ground_state": {"method": "r²SCAN+rVV10", "program": "our DFT code", "energy_above_hull_meV_per_atom": 0, "magnetic_order": "none"}, "notes_on_the_results": {"notes": ["The rest of the states lies in shells that aren't named, such as most elements' outer s, or in no orbital, as between the atoms. At the conduction-band bottom it is so large that the named shells are a poor description. Most metals' empty p shells aren't projected on, so their neighbours' counts and shares take in part of that weight."]}, "run_times": {"this_property": ["Our DFT code, r²SCAN+rVV10 single point with density of states (6 atoms, 108 k-points, 1,014-point k-mesh for the density of states): 7 s on 16 vCPUs (AMD EPYC)."]}}